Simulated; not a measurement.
{"series": "Adsorption of CFx on Si(111), with one H on each top Si atom", "what_changes": "the number of F", "about": "These values are gathered from the members' own records, and the series may have further members that aren't given here. A pair of members is compared in the methods that have both. The methods disagree on it if two put it in opposite orders, each by more than any stated margin, and it's otherwise too close to tell if one is within that margin. Signs are counted likewise. A percentage is null where the mean size is within the margin. Agreement between methods doesn't show that they're right.", "quantities": [{"quantity": "adsorption energy, in eV", "methods_and_checks": ["Plane-wave PAW DFT, with one adsorbate in a periodic slab's cell. A learned potential proposed the poses, r²SCAN+rVV10 relaxed the best, and the other functionals took its lowest structure, which they relaxed again on metals and left as it was elsewhere, so another form may be lower in them. Each value is for the lowest structure found in which the adsorbate stays whole, counted from the clean slab and the free adsorbate, and is negative for binding. A member that reacted in every start, or in effect in its lowest structure, is missing. Reactions weren't searched for and no barrier was calculated, so a member with no remark on a lower product may be only metastable too. Members can also differ in their cell, as each one's coverage shows, and unlike surfaces in their slab's thickness and in how fully they're ended."], "members": [{"member": "CF2", "note": "0.9 per nm²; no bond to the surface; the search also met a lower product of a reaction, at -2.75 eV in r²SCAN+rVV10; its class is unchecked against measurements", "r²SCAN+rVV10": -0.12, "rev-vdW-DF2": -0.11, "RPBE-D3": -0.07, "HSE06-D3": -0.12, "ωB97M-V": -0.12}, {"member": "CF3", "note": "0.9 per nm²; C bonded to the surface's Si at 1.97 Å, with 1 Si–Si bond of the slab opened; the search also met a lower product of a reaction, at -1.30 eV in r²SCAN+rVV10; its class is unchecked against measurements", "r²SCAN+rVV10": -0.37, "rev-vdW-DF2": -0.44, "RPBE-D3": -0.31, "HSE06-D3": -0.26, "ωB97M-V": -0.47}, {"member": "CF4", "note": "0.9 per nm²; no bond to the surface; its class is unchecked against measurements", "r²SCAN+rVV10": -0.13, "rev-vdW-DF2": -0.11, "RPBE-D3": -0.09, "HSE06-D3": -0.11, "ωB97M-V": -0.14}], "agreement": {"margin": 0.05, "all methods": {"on_each_member's_sign": {"agree": 3, "disagree": 0}, "on_each_pair's_order": {"agree": 2, "disagree": 0, "too_close_to_tell": 1}}, "rev-vdW-DF2 against r²SCAN+rVV10": {"on_each_member's_sign": {"agree": 3, "disagree": 0}, "on_each_pair's_order": {"agree": 2, "disagree": 0, "too_close_to_tell": 1}, "mean_difference": -0.0133, "mean_absolute_difference_as_percent_of_the_mean_size": 16.1, "mean_absolute_difference_in_changes_between_members_as_percent_of_their_mean_size": 36.0}, "RPBE-D3 against r²SCAN+rVV10": {"on_each_member's_sign": {"agree": 3, "disagree": 0}, "on_each_pair's_order": {"agree": 2, "disagree": 0, "too_close_to_tell": 1}, "mean_difference": 0.05, "mean_absolute_difference_as_percent_of_the_mean_size": 24.2, "mean_absolute_difference_in_changes_between_members_as_percent_of_their_mean_size": 8.0}, "HSE06-D3 against r²SCAN+rVV10": {"on_each_member's_sign": {"agree": 3, "disagree": 0}, "on_each_pair's_order": {"agree": 2, "disagree": 0, "too_close_to_tell": 1}, "mean_difference": 0.0433, "mean_absolute_difference_as_percent_of_the_mean_size": 21.0, "mean_absolute_difference_in_changes_between_members_as_percent_of_their_mean_size": 44.0}, "ωB97M-V against r²SCAN+rVV10": {"on_each_member's_sign": {"agree": 3, "disagree": 0}, "on_each_pair's_order": {"agree": 2, "disagree": 0, "too_close_to_tell": 1}, "mean_difference": -0.0367, "mean_absolute_difference_as_percent_of_the_mean_size": 17.7, "mean_absolute_difference_in_changes_between_members_as_percent_of_their_mean_size": 40.0}}}]}